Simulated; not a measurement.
{"material": "Immm Rb₂PtS₂(001) on P-1 HfZrO₄(001) [baddeleyite (001)]", "family": "junctions of semiconductors and insulators", "design": {"substrate": "HfZrO4", "film": "Rb2PtS2", "fit": 1}, "method": "One abrupt interface between two stoichiometric slabs in vacuum, at 0 K, with the film strained to the substrate. Indices are on the axes of each space group's standard setting. Each crystal was relaxed beforehand in r²SCAN+rVV10 in VASP. The learned potential PET-MAD ranked its faces and endings, and with D3 chose the arrangement, and but for magnetic metals and some other magnets set the film's thinning and inner displacements and each slab's far face, which DFT holds as they are. r²SCAN+rVV10 in our DFT code (PAW, 480 eV, dipole correction) relaxed up to 6 Å on each side of the interface, and the same atoms of each slab alone, for up to three pairs of endings. The values are those of the pair with the highest work of separation less the cost of its two cuts, which is the potential's less what the bare slabs gain in DFT. Band edges are those of the unstrained bulk crystals in HSE06, plus any spin–orbit shift from r²SCAN in VASP, lined up by the atoms' potentials in each slab's middle, and followed to the interface along any field there.", "check_against_measurements": {"summary": "The valence offsets were compared with published measurements on 103 pairs, whatever face was measured, and the conduction offsets on 40, many of them derived from measured gaps. They were 0.91 and 0.93 eV off (root mean square). Half of the valence offsets were within 0.38 eV, but 19 missed by over 1 eV, and the worst by 3.9 eV. Sorted afterwards, those with a face that is said to be made neutral by a partly filled plane, or with a warning of a field, did no better than predicting no change, and those with a gap of over 6 eV were about 1.2 eV off. The work and the dipole are unchecked. About a fifth of the library was added after this comparison: most of its magnets, ordered alloys and semimetals, every crystal of over 24 atoms, and those with Pr, Nd or a noble gas.", "properties": {"valence offset": {"bar": "missed, with a mean error in a change of 0.92 eV, against a bar of 0.35 and 1.76 for predicting no change", "least_change_taken_as_resolved": "0.95 eV"}, "conduction offset": {"bar": "missed, with a mean error in a change of 0.70 eV, against a bar of 0.35 and 1.42 for predicting no change", "least_change_taken_as_resolved": "0.95 eV"}}}, "known_limit": "Our DFT code often warns that a k-mesh, which is shifted off Γ, lacks the crystal's symmetry. For 107 bulk crystals with that warning, the HSE06 gaps were within 0.1 eV of VASP's. Its effect on the slabs is untested.", "warnings": ["HfZrO₄ is a small ordered cell, which stands for a crystal whose mixed atoms are usually disordered. Its gap and band edges may differ from a random one's by a few tenths of an eV.", "Nothing tests how far the two crystals would react in time, or whether this interface could be grown. Other faces, endings or oxygen contents can give very different values."], "caution": "Some of these results are doubtful; see the notes after them.", "substrate": {"formula": "HfZrO4", "space_group": "P-1", "lattice_lengths_A": [5.118, 5.194, 5.295], "face": "(001)", "cells_in_the_ending": 1, "outer_planes_before_relaxing": "O, ZrO at 0.8 Å, HfO at 1.6 Å, O₂ at 2.5 Å (the cut goes through a plane of O₂, and leaves it partly filled, with O)", "on_the_relaxed_bare_face": "each element's outermost atom lies at a depth of 0.0 Å for O, 0.9 Å for Zr and 1.2 Å for Hf", "hse06_gap_eV": 5.37, "r2scan_rvv10_gap_without_spin_orbit_coupling_eV": 4.29, "spin_orbit_coupling_included": true, "bare_ionisation_energy_eV": 8.3, "bare_electron_affinity_eV": 2.93}, "film": {"formula": "Rb2PtS2", "space_group": "Immm", "lattice_lengths_A": [3.641, 7.262, 9.792], "face": "(001)", "cells_in_the_ending": 1, "outer_planes_before_relaxing": "Rb, PtS₂ at 1.9 Å", "on_the_relaxed_bare_face": "each element's outermost atom lies at a depth of 0.0 Å for Rb, 1.6 Å for Pt and 1.6 Å for S", "note": "The lattice lengths are the unstrained crystal's, and the bare levels the strained film's.", "hse06_gap_eV": 2.41, "r2scan_rvv10_gap_without_spin_orbit_coupling_eV": 1.5, "spin_orbit_coupling_included": true, "bare_ionisation_energy_eV": 2.35, "bare_electron_affinity_eV": -0.06}, "fit": "2 cells of Rb₂PtS₂(001) on 2 of HfZrO₄(001), with [010] along [1-10], in 53.2 Å² and 146 atoms; the film is strained by +1.0% and −0.5% in the plane and +0.0% along its normal", "values": {"valence_offset_eV": 4.35, "conduction_offset_eV": 1.39, "work_of_separation_J_per_m2": 0.38, "shortest_distance_across_A": 2.86, "interface_dipole_eV": -1.6, "alignment": "staggered (type II), with the lower conduction edge in HfZrO₄ and the higher valence edge in Rb₂PtS₂"}, "standard_errors": {}, "definitions": {"valence_offset_eV": "The film's valence edge less the substrate's.", "conduction_offset_eV": "The film's conduction edge less the substrate's.", "work_of_separation_J_per_m2": "The energy to part the interface into two relaxed slabs, with the film still strained.", "shortest_distance_across_A": "The shortest distance between an atom of the substrate and one of the film.", "interface_dipole_eV": "How far joining raises the film's levels against the substrate's, from where a common vacuum level puts them."}, "search": ["the learned potential PET-MAD, with D3's dispersion, relaxed 32 placings of 2 pairs of endings, and has a work of separation of 0.64 J/m² for this one", "HfZrO₄ ends, before relaxing and in one cell of its face, in O, ZrO at 0.8 Å, HfO at 1.6 Å, O₂ at 2.5 Å (the cut goes through a plane of O₂, and leaves it partly filled, with O)", "Rb₂PtS₂ ends, before relaxing and in one cell of its face, in Rb, PtS₂ at 1.9 Å", "HfZrO₄'s indices are on its ordered cell's axes, and its (001) is the (001) face of its parent baddeleyite"], "other_endings": ["in the same DFT with HfZrO₄ ending in O, HfO at 0.8 Å, ZrO at 1.5 Å, O₂ at 2.5 Å (the cut goes through a plane of O₂, and leaves it partly filled, with O), which ranks 0.06 J/m² behind: valence offset +4.39 eV, conduction offset +1.43 eV, dipole −1.62 eV and work of separation 0.38 J/m², with a bare ionisation energy of 8.36 eV for HfZrO₄ and Rb–O nearest across (its joined cell's furthest atom, of O, moved 0.59 Å)"], "bonding": "shortest distance across 2.86 Å (Rb–O, the film's atom first); contacts within 1.17 times their covalent radii and 0.7 Å of both atoms' shortest: Rb–O 7.5 per nm² at 2.86–3.16 Å", "structure": {"cell_A": [[-5.106, 5.194, 0.0], [-5.131, -5.194, 0.0], [0.0, 0.0, 60.48]], "symbols": "O O Zr Hf O O O O Hf Zr O O O O Zr Hf O O O O Hf Zr O O O O Zr Hf O O O O Hf Zr O O O O Zr Hf O O O O Hf Zr O O O O Zr Hf O O O O Hf Zr O O O O Zr Hf O O O O Hf Zr O O O O Zr Hf O O O O Hf Zr O O O O Zr Hf O O O O Hf Zr O O Rb Pt S S Rb Rb Pt S S Rb Rb Pt S S Rb Rb Pt S S Rb Rb Pt S S Rb Rb Pt S S Rb Rb Pt S S Rb Rb Pt S S Rb Rb Pt S S Rb Rb Pt S S Rb", "substrate_atoms": 96, "positions_from_the_learned_potential_A": [[-7.44, -1.47, 7.41], [-5.14, -4.12, 7.76], [-8.68, -0.18, 8.31], [-6.31, -2.71, 8.59], [-4.76, 3.68, 9.07], [-2.76, 1.36, 9.48], [-7.5, -1.19, 9.98], [-5.56, -3.47, 10.52], [-3.85, 2.86, 10.9], [-1.61, 0.26, 11.28], [-5.05, 4.31, 11.64], [-3.2, 1.36, 12.24], [-7.86, -1.33, 12.55], [-0.9, 0.89, 13.23], [-9.41, -0.19, 13.51], [-7.2, -2.78, 13.94], [-5.47, -1.71, 14.21], [-3.63, 1.3, 14.92], [-8.27, -1.25, 15.13], [-6.44, -3.44, 15.84], [-4.7, 2.83, 16.11], [-2.49, 0.24, 16.54], [-5.88, -0.85, 16.82], [-4.07, 1.37, 17.53], [-8.69, -1.33, 17.74], [-1.76, 0.88, 18.46], [-5.15, -0.21, 18.73], [-2.93, 2.4, 19.16], [-6.34, -1.72, 19.44], [-4.5, 1.28, 20.14], [-4.0, 3.93, 20.36], [-2.18, 1.75, 21.06], [-5.58, -2.38, 21.34], [-3.36, 0.23, 21.76], [-6.75, -0.86, 22.04], [-4.91, 1.36, 22.75], [-4.43, 3.87, 23.06], [-2.58, 0.93, 23.65], [-6.04, -0.23, 23.97], [-3.79, 2.37, 24.36], [-7.22, -1.7, 24.78], [-5.27, -3.96, 25.31], [-4.87, 3.86, 25.82], [-2.87, 1.53, 26.23], [-6.44, -2.49, 26.64], [-4.17, 0.27, 26.95], [-7.55, -1.06, 27.52], [-5.29, -3.77, 27.9], [-2.32, -1.47, 7.41], [-5.13, 1.07, 7.76], [-3.56, -0.18, 8.31], [-6.3, 2.48, 8.59], [-4.77, -1.52, 9.07], [-7.87, 1.36, 9.48], [-2.38, -1.19, 9.98], [-5.55, 1.72, 10.52], [-3.86, -2.34, 10.9], [-6.73, 0.26, 11.28], [-5.06, -0.89, 11.64], [-8.32, 1.36, 12.24], [-2.74, -1.33, 12.55], [-6.02, 0.89, 13.23], [-4.29, -0.19, 13.51], [-7.19, 2.41, 13.94], [-5.46, 3.48, 14.21], [-8.75, 1.3, 14.92], [-3.15, -1.25, 15.13], [-6.43, 1.76, 15.84], [-4.72, -2.37, 16.11], [-7.61, 0.24, 16.54], [-5.87, 4.34, 16.82], [-4.09, -3.83, 17.53], [-3.58, -1.33, 17.74], [-6.88, 0.88, 18.46], [-5.14, 4.99, 18.73], [-2.95, -2.79, 19.16], [-6.32, 3.47, 19.44], [-4.51, -3.91, 20.14], [-4.01, -1.26, 20.36], [-7.29, 1.75, 21.06], [-5.57, 2.82, 21.34], [-8.47, 0.23, 21.76], [-1.63, -0.86, 22.04], [-4.92, -3.83, 22.75], [-4.44, -1.32, 23.06], [-7.7, 0.92, 23.65], [-0.92, -0.21, 23.97], [-3.79, -2.81, 24.37], [-2.11, -1.66, 24.8], [-5.28, 1.23, 25.31], [-4.89, -1.33, 25.81], [-7.98, 1.56, 26.21], [-6.49, 2.8, 26.68], [-9.12, 0.16, 26.93], [-2.6, -1.05, 27.64], [-5.37, 1.56, 27.88], [-1.44, 0.18, 53.07], [-4.0, 2.78, 51.41], [-8.92, -0.04, 51.41], [-6.77, -2.19, 51.41], [-1.44, 0.19, 49.46], [-7.84, -1.12, 48.38], [-5.29, -3.71, 46.48], [-2.52, 1.26, 46.48], [-5.47, 4.3, 46.48], [-7.84, -1.11, 44.61], [-1.44, 0.19, 43.46], [-4.0, 2.78, 41.58], [-8.92, -0.04, 41.59], [-6.76, -2.19, 41.59], [-1.44, 0.19, 39.71], [-7.84, -1.11, 38.57], [-5.29, -3.71, 36.69], [-2.52, 1.26, 36.69], [-5.47, 4.3, 36.69], [-7.85, -1.1, 34.77], [-1.43, 0.19, 33.64], [-3.98, 2.77, 31.8], [-8.9, -0.06, 31.72], [-6.75, -2.18, 31.81], [-1.47, 0.19, 30.04], [-4.0, -2.41, 53.07], [-6.56, 0.18, 51.41], [-6.36, 2.56, 51.41], [-4.2, 0.41, 51.41], [-4.01, -2.41, 49.46], [-5.28, 1.48, 48.38], [-2.73, -1.11, 46.48], [-5.09, -1.34, 46.48], [-8.03, 1.7, 46.48], [-5.28, 1.49, 44.61], [-4.01, -2.41, 43.46], [-6.56, 0.18, 41.58], [-6.36, 2.56, 41.59], [-4.2, 0.41, 41.59], [-4.01, -2.41, 39.71], [-5.28, 1.48, 38.57], [-2.73, -1.11, 36.69], [-5.09, -1.34, 36.69], [-8.03, 1.7, 36.69], [-5.26, 1.46, 34.79], [-3.98, -2.44, 33.63], [-6.55, 0.18, 31.8], [-6.33, 2.55, 31.82], [-4.2, 0.4, 31.77], [-3.94, -2.42, 30.02]], "relaxed_positions_A": [[-7.44, -1.47, 7.41], [-5.14, -4.12, 7.76], [-8.68, -0.18, 8.31], [-6.31, -2.71, 8.59], [-4.76, 3.68, 9.07], [-2.76, 1.36, 9.48], [-7.5, -1.19, 9.98], [-5.56, -3.47, 10.52], [-3.85, 2.86, 10.9], [-1.61, 0.26, 11.28], [-5.05, 4.31, 11.64], [-3.2, 1.36, 12.24], [-7.86, -1.33, 12.55], [-0.9, 0.89, 13.23], [-9.41, -0.19, 13.51], [-7.2, -2.78, 13.94], [-5.47, -1.71, 14.21], [-3.63, 1.3, 14.92], [-8.27, -1.25, 15.13], [-6.44, -3.44, 15.84], [-4.7, 2.83, 16.11], [-2.49, 0.24, 16.54], [-5.88, -0.85, 16.82], [-4.07, 1.37, 17.53], [-8.69, -1.33, 17.74], [-1.76, 0.88, 18.46], [-5.15, -0.21, 18.73], [-2.93, 2.4, 19.16], [-6.34, -1.72, 19.44], [-4.5, 1.28, 20.14], [-4.0, 3.93, 20.36], [-2.18, 1.75, 21.06], [-5.58, -2.38, 21.34], [-3.36, 0.23, 21.76], [-6.75, -0.86, 22.04], [-4.92, 1.36, 22.73], [-4.43, 3.86, 23.04], [-2.59, 0.91, 23.64], [-6.04, -0.24, 23.99], [-3.79, 2.36, 24.38], [-7.21, -1.74, 24.72], [-5.28, -3.97, 25.29], [-4.87, 3.88, 25.8], [-2.91, 1.55, 26.24], [-6.44, -2.49, 26.64], [-4.2, 0.28, 26.99], [-7.51, -1.01, 27.43], [-5.32, -3.72, 27.86], [-2.32, -1.47, 7.41], [-5.13, 1.07, 7.76], [-3.56, -0.18, 8.31], [-6.3, 2.48, 8.59], [-4.77, -1.52, 9.07], [-7.87, 1.36, 9.48], [-2.38, -1.19, 9.98], [-5.55, 1.72, 10.52], [-3.86, -2.34, 10.9], [-6.73, 0.26, 11.28], [-5.06, -0.89, 11.64], [-8.32, 1.36, 12.24], [-2.74, -1.33, 12.55], [-6.02, 0.89, 13.23], [-4.29, -0.19, 13.51], [-7.19, 2.41, 13.94], [-5.46, 3.48, 14.21], [-8.75, 1.3, 14.92], [-3.15, -1.25, 15.13], [-6.43, 1.76, 15.84], [-4.72, -2.37, 16.11], [-7.61, 0.24, 16.54], [-5.87, 4.34, 16.82], [-4.09, -3.83, 17.53], [-3.58, -1.33, 17.74], [-6.88, 0.88, 18.46], [-5.14, 4.99, 18.73], [-2.95, -2.79, 19.16], [-6.32, 3.47, 19.44], [-4.51, -3.91, 20.14], [-4.01, -1.26, 20.36], [-7.29, 1.75, 21.06], [-5.57, 2.82, 21.34], [-8.47, 0.23, 21.76], [-1.63, -0.86, 22.04], [-4.93, -3.83, 22.73], [-4.44, -1.33, 23.03], [-7.71, 0.91, 23.65], [-0.91, -0.21, 23.99], [-3.8, -2.82, 24.38], [-2.1, -1.68, 24.75], [-5.28, 1.22, 25.29], [-4.88, -1.32, 25.78], [-8.01, 1.58, 26.22], [-6.51, 2.82, 26.68], [-9.13, 0.17, 26.97], [-2.59, -1.01, 27.58], [-5.4, 1.61, 27.84], [-1.42, 0.17, 52.96], [-3.98, 2.77, 51.31], [-8.9, -0.06, 51.31], [-6.75, -2.2, 51.31], [-1.42, 0.17, 49.35], [-7.82, -1.13, 48.27], [-5.27, -3.73, 46.38], [-2.5, 1.25, 46.38], [-5.45, 4.29, 46.38], [-7.82, -1.13, 44.5], [-1.42, 0.17, 43.36], [-3.98, 2.77, 41.48], [-8.9, -0.05, 41.48], [-6.75, -2.21, 41.49], [-1.42, 0.17, 39.61], [-7.82, -1.13, 38.46], [-5.27, -3.73, 36.59], [-2.5, 1.25, 36.59], [-5.45, 4.29, 36.59], [-7.83, -1.12, 34.67], [-1.42, 0.17, 33.6], [-3.97, 2.76, 31.65], [-8.89, -0.08, 31.58], [-6.74, -2.19, 31.68], [-1.46, 0.19, 30.08], [-3.99, -2.43, 52.96], [-6.54, 0.17, 51.31], [-6.34, 2.54, 51.31], [-4.18, 0.39, 51.31], [-3.99, -2.42, 49.35], [-5.26, 1.47, 48.27], [-2.71, -1.13, 46.38], [-5.07, -1.35, 46.38], [-8.02, 1.69, 46.38], [-5.26, 1.47, 44.5], [-3.99, -2.43, 43.36], [-6.54, 0.17, 41.48], [-6.34, 2.54, 41.48], [-4.18, 0.39, 41.49], [-3.99, -2.42, 39.61], [-5.26, 1.47, 38.46], [-2.71, -1.13, 36.59], [-5.07, -1.35, 36.59], [-8.02, 1.69, 36.59], [-5.25, 1.46, 34.69], [-3.98, -2.43, 33.6], [-6.54, 0.17, 31.67], [-6.32, 2.54, 31.72], [-4.2, 0.4, 31.65], [-3.94, -2.44, 30.05]], "largest_force_eV_per_A": 0.036}, "notes_on_the_results": {"warnings": ["HfZrO₄'s bare levels, and so the dipole, are those of its partly filled plane, and may be far from a real surface's. So may the line-up, where the crystals hardly bond."]}, "run_times": ["structure search with the learned potential PET-MAD and D3 (146 atoms): 308 s on 16 vCPUs (AMD EPYC).", "r²SCAN+rVV10 potentials and edges of a bulk crystal in our DFT code, 2 runs (5 to 12 atoms): 6 to 21 s each on 16 vCPUs (AMD EPYC, Intel Xeon).", "HSE06 band edges of a bulk crystal in our DFT code, 2 runs (5 to 12 atoms): 9 to 13 s each on 16 vCPUs (AMD EPYC).", "r²SCAN+rVV10 relaxation of a slab in our DFT code, 5 runs (50 to 146 atoms): 43 to 552 s each on 16 vCPUs (AMD EPYC, Intel Xeon).", "r²SCAN+rVV10 single point of a slab in our DFT code, 5 runs (50 to 146 atoms): 62 to 493 s each on 16 vCPUs (AMD EPYC, Intel Xeon)."]}